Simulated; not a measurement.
{"material": "P6/mmm YSi₂(10-11) on P4₂/mnm SnO₂(100)", "family": "metals on semiconductors and insulators", "design": {"substrate": "SnO2", "film": "YSi2 P6/mmm", "fit": 1}, "method": "One abrupt interface between two stoichiometric slabs in vacuum, at 0 K, with the film strained to the substrate. Indices are on the axes of each space group's standard setting. Each crystal was relaxed beforehand in r²SCAN+rVV10 in VASP. The learned potential PET-MAD ranked its faces and endings, and with D3 chose the arrangement, and but for magnetic metals and some other magnets set the film's thinning and inner displacements and each slab's far face, which DFT holds as they are. r²SCAN+rVV10 in our DFT code (PAW, 480 eV, dipole correction) relaxed up to 6 Å on each side of the interface, and the same atoms of each slab alone, for up to three pairs of endings. The values are those of the pair with the highest work of separation less the cost of its two cuts, which is the potential's less what the bare slabs gain in DFT. Band edges are those of the unstrained bulk crystals in HSE06, plus any spin–orbit shift from r²SCAN in VASP, lined up by the atoms' potentials in each slab's middle, and followed to the interface along any field there.", "check_against_measurements": {"summary": "The barriers were compared with published measurements on 249 pairs, whatever face was measured and with a pair's two barriers related by its measured gap, and were 0.45 eV off for electrons and 0.53 for holes (root mean square), with the largest misses on wide gaps. Their differences between two substrates under one metal beat predicting none, though for electrons only narrowly without the gaps of over 5 eV, but those between two metals on one substrate didn't: they were 0.44 eV off against 0.38, though 70% of those measured at 0.2 eV or more had the right sign. The works were compared with those of 62 pairs, mostly from liquid drops on ceramics or glass and then raised by 28% (the median by which the solid metals' calculated surface energies exceed their liquids' measured surface tensions), and were 0.76 J/m² too high on average, most of all on nitrides, SiC and diamond, and their differences were worse than predicting none (1.04 against 0.54 J/m²). The dipole is unchecked. Where two metals' barriers were calculated to differ by 0.65 eV or more, the measured difference was typically a third of that, so a ranking of metals is the calculation's, and may not hold in real contacts. The 25 electron barriers that were calculated at 0.6 eV or less, with 1.5 eV or more for holes, were 0.5 eV too low on average. About a fifth of the library was added after this comparison: most of its magnets, ordered alloys and semimetals, every crystal of over 24 atoms, and those with Pr, Nd or a noble gas. Eleven electron barriers with those metals, seven of them Cr's, were then 0.77 eV off, or 0.43 without Cr on BN, which was 2.2 eV too low. Three more were stopped unfinished.", "properties": {"electron barrier": {"bar": "missed, with an error in a change of substrate of 0.63 eV, against a bar of 0.40 and 1.31 for predicting no change", "least_change_taken_as_resolved": "0.65 eV"}, "hole barrier": {"bar": "missed, with an error in a change of substrate of 0.80 eV, against a bar of 0.40 and 1.71 for predicting no change", "least_change_taken_as_resolved": "0.8 eV"}}, "failed": {"a barrier's change between two metals on one substrate": "an error of 0.44 eV, against a bar of 0.40 and 0.38 for predicting no change", "work of separation": "an error in a change of 1.04 J/m², against a bar of 0.45 and 0.54 for predicting no change"}}, "known_limit": "Against measurements of liquid metals on crystals with a gap, this method's works of separation did worse than predicting no change. They are those of ideal, clean faces, and can be many times the measured ones, above all on diamond, SiC and nitrides.", "warnings": ["Nothing tests how far the two crystals would react in time, or whether this interface could be grown. Other faces, endings or oxygen contents can give very different values."], "caution": "Some of these results are doubtful; see the notes after them.", "substrate": {"formula": "SnO2", "space_group": "P4_2/mnm", "lattice_lengths_A": [4.752, 4.752, 3.205], "face": "(100)", "cells_in_the_ending": 1, "outer_planes_before_relaxing": "O, Sn at 0.9 Å, O at 1.8 Å, O at 2.4 Å", "on_the_relaxed_bare_face": "each element's outermost atom lies at a depth of 0.0 Å for O and 1.0 Å for Sn", "hse06_gap_eV": 2.85, "r2scan_rvv10_gap_without_spin_orbit_coupling_eV": 1.75, "spin_orbit_coupling_included": true, "bare_ionisation_energy_eV": 9.29, "bare_electron_affinity_eV": 6.44}, "film": {"formula": "YSi2", "space_group": "P6/mmm", "lattice_lengths_A": [4.067, 4.067, 3.975], "face": "(10-11)", "cells_in_the_ending": 1, "outer_planes_before_relaxing": "Si, Y at 0.4 Å, Si at 0.9 Å, Si at 2.6 Å", "on_the_relaxed_bare_face": "each element's outermost atom lies at a depth of 0.0 Å for Si and 0.7 Å for Y", "note": "The lattice lengths are the unstrained crystal's, and the bare levels the strained film's.", "bare_work_function_eV": 4.11}, "fit": "5 cells of YSi₂(10-11) on 7 of SnO₂(100), with [11-2-3] along [01-1], in 106.6 Å² and 243 atoms; the film is strained by +1.3% and −2.6% in the plane and +1.4% along its normal", "values": {"electron_barrier_eV": -0.42, "hole_barrier_eV": 3.28, "work_of_separation_J_per_m2": 1.85, "shortest_distance_across_A": 1.65, "interface_dipole_eV": -1.91}, "standard_errors": {"electron_barrier_eV": 0.42, "hole_barrier_eV": 0.42, "interface_dipole_eV": 0.42}, "definitions": {"electron_barrier_eV": "The substrate's conduction edge less the Fermi level.", "hole_barrier_eV": "The Fermi level less the substrate's valence edge.", "work_of_separation_J_per_m2": "The energy to part the interface into two relaxed slabs, with the film still strained.", "shortest_distance_across_A": "The shortest distance between an atom of the substrate and one of the film.", "interface_dipole_eV": "How far joining raises the film's levels against the substrate's, from where a common vacuum level puts them.", "standard_errors": "Rough allowances for tied endings, a field in a slab, charge in r²SCAN's bands or a semimetal's gap on the k-mesh. They aren't statistical, and leave out the method's own error."}, "search": ["the learned potential PET-MAD, with D3's dispersion, relaxed 32 placings, and has a work of separation of 1.81 J/m² for this one", "SnO₂ ends, before relaxing and in one cell of its face, in O, Sn at 0.9 Å, O at 1.8 Å, O at 2.4 Å", "YSi₂ ends, before relaxing and in one cell of its face, in Si, Y at 0.4 Å, Si at 0.9 Å, Si at 2.6 Å"], "other_endings": [], "bonding": "shortest distance across 1.65 Å (Si–O, the film's atom first); contacts within 1.17 times their covalent radii and 0.7 Å of both atoms' shortest: Si–O 2.8 per nm² at 1.65–1.74 Å, Y–O 6.6 per nm² at 2.13–2.37 Å, Si–Sn 1.9 per nm² at 2.82–2.86 Å", "structure": {"cell_A": [[3.205, 4.752, 0.0], [-16.024, 9.504, 0.0], [0.0, 0.0, 46.08]], "symbols": "O Sn O O Sn O O Sn O O Sn O O Sn O O Sn O O Sn O O Sn O O Sn O O Sn O O Sn O O Sn O O Sn O O Sn O O Sn O O Sn O O Sn O O Sn O O Sn O O Sn O O Sn O O Sn O O Sn O O Sn O O Sn O O Sn O O Sn O O Sn O O Sn O O Sn O O Sn O O Sn O O Sn O O Sn O O Sn O O Sn O O Sn O O Sn O O Sn O O Sn O O Sn O O Sn O O Sn O O Sn O O Sn O O Sn O O Sn O O Sn O O Sn O O Sn O O Sn O O Sn O O Sn O O Sn O O Sn O O Sn O Si Y Si Si Y Si Si Y Si Si Y Si Si Y Si Si Y Si Si Y Si Si Y Si Si Y Si Si Y Si Si Y Si Si Y Si Si Y Si Si Y Si Si Y Si Si Y Si Si Y Si Si Y Si Si Y Si Si Y Si Si Y Si Si Y Si Si Y Si Si Y Si Si Y Si", "substrate_atoms": 168, "positions_from_the_learned_potential_A": [[-12.82, 11.23, 7.03], [-11.22, 11.83, 8.07], [-12.82, 12.93, 8.93], [-11.22, 10.48, 9.58], [-12.82, 9.51, 10.47], [-14.42, 8.57, 11.38], [-12.82, 10.95, 11.93], [-11.22, 11.88, 12.84], [-12.82, 12.8, 13.76], [-11.22, 10.43, 14.29], [-12.82, 9.5, 15.22], [-14.42, 8.58, 16.14], [-12.82, 10.96, 16.67], [-11.22, 11.88, 17.59], [-12.82, 12.8, 18.52], [-11.22, 10.43, 19.05], [-12.82, 9.5, 19.97], [-14.43, 8.62, 20.93], [-12.8, 10.95, 21.5], [-11.24, 11.96, 22.39], [-12.84, 12.86, 23.36], [-11.21, 10.52, 23.93], [-12.85, 9.58, 24.74], [-11.17, 13.24, 25.69], [-9.62, 11.23, 7.03], [-11.22, 7.07, 8.07], [-12.82, 8.18, 8.93], [-8.01, 10.48, 9.58], [-9.62, 9.51, 10.47], [-11.22, 8.57, 11.38], [-9.61, 10.95, 11.93], [-11.22, 7.13, 12.84], [-12.82, 8.05, 13.76], [-8.01, 10.43, 14.29], [-9.61, 9.5, 15.22], [-11.22, 8.58, 16.14], [-9.61, 10.96, 16.67], [-11.22, 7.13, 17.59], [-12.82, 8.05, 18.52], [-8.01, 10.43, 19.05], [-9.61, 9.5, 19.97], [-11.22, 8.57, 20.93], [-9.69, 10.93, 21.47], [-11.29, 7.06, 22.32], [-12.82, 8.12, 23.25], [-8.22, 10.3, 23.85], [-9.81, 9.26, 24.65], [-11.42, 8.33, 25.63], [-6.41, 6.48, 7.03], [-4.81, 7.07, 8.07], [-6.41, 8.18, 8.93], [-4.81, 5.72, 9.58], [-6.41, 4.76, 10.47], [-4.81, 8.57, 11.38], [-6.41, 6.2, 11.93], [-4.81, 7.13, 12.84], [-6.41, 8.05, 13.76], [-4.81, 5.68, 14.29], [-6.41, 4.75, 15.22], [-4.81, 8.58, 16.14], [-6.41, 6.2, 16.67], [-4.81, 7.13, 17.59], [-6.41, 8.05, 18.52], [-4.81, 5.68, 19.05], [-6.41, 4.75, 19.97], [-4.8, 8.62, 20.96], [-6.36, 6.2, 21.46], [-4.8, 7.16, 22.37], [-6.43, 7.99, 23.38], [-4.7, 5.68, 23.87], [-6.39, 4.78, 24.74], [-5.11, 7.46, 26.28], [-9.62, 6.48, 7.03], [-8.01, 7.07, 8.07], [-9.61, 8.18, 8.93], [-8.01, 5.72, 9.58], [-6.41, 9.51, 10.47], [-8.01, 8.57, 11.38], [-9.61, 6.2, 11.93], [-8.01, 7.13, 12.84], [-9.61, 8.05, 13.76], [-8.01, 5.68, 14.29], [-6.41, 9.5, 15.22], [-8.01, 8.58, 16.14], [-9.61, 6.2, 16.67], [-8.01, 7.13, 17.59], [-9.61, 8.05, 18.52], [-8.01, 5.68, 19.05], [-6.41, 9.5, 19.97], [-8.02, 8.59, 20.95], [-9.65, 6.15, 21.46], [-8.0, 7.08, 22.3], [-9.66, 7.81, 23.33], [-7.99, 5.61, 23.74], [-6.46, 9.58, 24.74], [-8.68, 8.46, 26.15], [-3.21, 6.48, 7.03], [-1.6, 7.07, 8.07], [-3.2, 8.18, 8.93], [-1.6, 5.72, 9.58], [-3.21, 4.76, 10.47], [-4.81, 3.82, 11.38], [-3.2, 6.2, 11.93], [-1.6, 7.13, 12.84], [-3.2, 8.05, 13.76], [-1.6, 5.68, 14.29], [-3.2, 4.75, 15.22], [-4.81, 3.83, 16.14], [-3.2, 6.2, 16.67], [-1.6, 7.13, 17.59], [-3.2, 8.05, 18.52], [-1.6, 5.68, 19.05], [-3.2, 4.75, 19.97], [-4.8, 3.87, 20.93], [-3.2, 6.19, 21.48], [-1.59, 7.16, 22.3], [-3.17, 8.02, 23.34], [-1.48, 5.8, 23.84], [-3.05, 4.81, 24.62], [-3.84, 4.52, 26.61], [-0.0, 1.73, 7.03], [-14.42, 11.83, 8.07], [0.0, 3.43, 8.93], [-14.42, 10.48, 9.58], [-0.0, 0.01, 10.47], [1.6, 3.82, 11.38], [0.0, 1.45, 11.93], [1.6, 2.38, 12.84], [0.0, 3.3, 13.76], [-14.42, 10.43, 14.29], [0.0, 0.0, 15.22], [1.6, 3.83, 16.14], [-0.0, 1.45, 16.67], [1.6, 2.38, 17.59], [0.0, 3.3, 18.52], [-14.42, 10.43, 19.05], [0.0, 0.0, 19.97], [1.6, 3.87, 20.94], [0.02, 1.45, 21.46], [-14.39, 11.9, 22.34], [0.0, 3.29, 23.27], [-14.44, 10.52, 23.88], [0.04, 0.07, 24.87], [1.59, 3.89, 25.76], [-0.0, 6.48, 7.03], [-1.6, 2.32, 8.07], [-3.2, 3.43, 8.93], [-1.6, 0.97, 9.58], [-0.0, 4.76, 10.47], [-1.6, 3.82, 11.38], [0.0, 6.2, 11.93], [-1.6, 2.38, 12.84], [-3.2, 3.3, 13.76], [1.6, 5.68, 14.29], [-0.0, 4.75, 15.22], [-1.6, 3.83, 16.14], [-0.0, 6.2, 16.67], [-1.6, 2.38, 17.59], [-3.2, 3.3, 18.52], [1.6, 5.68, 19.05], [-0.0, 4.75, 19.97], [-1.6, 3.86, 20.94], [0.01, 6.2, 21.46], [-1.58, 2.36, 22.3], [-3.17, 3.28, 23.35], [-1.57, 1.05, 23.91], [0.11, 4.72, 24.63], [-1.44, 4.16, 25.77], [-2.12, 2.95, 39.05], [-1.34, 6.13, 38.31], [-3.8, 4.41, 38.27], [0.35, 4.72, 36.26], [-2.1, 3.04, 35.86], [-1.35, 6.06, 35.39], [-4.18, 2.88, 33.66], [0.41, 4.93, 33.2], [-2.06, 3.19, 32.75], [-1.68, 4.73, 31.0], [-4.14, 2.94, 30.57], [0.45, 5.0, 30.08], [-2.41, 1.75, 28.26], [2.04, 3.72, 27.93], [-4.22, 2.84, 27.09], [-5.96, 3.9, 39.05], [-5.18, 7.08, 38.31], [-7.64, 5.36, 38.27], [-3.49, 5.67, 36.26], [-5.94, 3.99, 35.86], [-5.2, 7.01, 35.39], [-4.82, 8.58, 33.66], [-3.44, 5.88, 33.2], [-5.91, 4.14, 32.75], [-5.56, 5.7, 31.0], [-4.82, 8.62, 30.67], [-3.44, 5.95, 30.01], [-2.95, 7.65, 28.46], [-1.72, 4.64, 27.92], [-4.8, 8.74, 27.3], [-6.6, 9.61, 39.05], [-9.03, 8.03, 38.31], [-8.28, 11.06, 38.27], [-7.34, 6.62, 36.26], [-6.58, 9.69, 35.86], [-9.05, 7.96, 35.39], [-8.66, 9.53, 33.66], [-7.29, 6.83, 33.2], [-6.55, 9.84, 32.75], [-9.46, 6.68, 30.98], [-8.7, 9.57, 30.65], [-7.35, 6.81, 29.96], [-6.85, 8.64, 28.59], [-5.45, 5.84, 27.73], [-8.55, 9.73, 27.35], [-10.45, 10.56, 39.05], [-12.88, 8.99, 38.31], [-12.13, 12.01, 38.27], [-11.18, 7.57, 36.26], [-10.43, 10.64, 35.86], [-12.89, 8.91, 35.39], [-12.51, 10.48, 33.66], [-11.13, 7.78, 33.2], [-10.39, 10.79, 32.75], [-9.93, 12.34, 30.99], [-12.48, 10.53, 30.62], [-11.14, 7.81, 29.74], [-10.69, 9.73, 28.41], [-9.32, 6.74, 27.66], [-12.5, 10.77, 27.24], [-14.3, 11.51, 39.05], [-0.7, 0.43, 38.31], [0.05, 3.46, 38.27], [-11.82, 13.27, 36.26], [-14.27, 11.59, 35.86], [2.49, 5.11, 35.39], [-0.33, 1.93, 33.66], [-11.77, 13.49, 33.2], [-14.24, 11.74, 32.75], [2.22, 3.8, 31.03], [-0.29, 1.98, 30.58], [-11.7, 13.43, 29.97], [-14.51, 10.39, 28.44], [-13.01, 7.78, 27.28], [-0.23, 1.83, 27.18]], "relaxed_positions_A": [[-12.82, 11.23, 7.03], [-11.22, 11.83, 8.07], [-12.82, 12.93, 8.93], [-11.22, 10.48, 9.58], [-12.82, 9.51, 10.47], [-14.42, 8.57, 11.38], [-12.82, 10.95, 11.93], [-11.22, 11.88, 12.84], [-12.82, 12.8, 13.76], [-11.22, 10.43, 14.29], [-12.82, 9.5, 15.22], [-14.42, 8.58, 16.14], [-12.82, 10.96, 16.67], [-11.22, 11.88, 17.59], [-12.82, 12.8, 18.52], [-11.22, 10.43, 19.05], [-12.82, 9.5, 19.97], [-14.44, 8.59, 20.88], [-12.84, 10.97, 21.42], [-11.25, 11.9, 22.34], [-12.84, 12.87, 23.3], [-11.29, 10.41, 23.77], [-12.85, 9.48, 24.71], [-11.22, 13.14, 25.63], [-9.62, 11.23, 7.03], [-11.22, 7.07, 8.07], [-12.82, 8.18, 8.93], [-8.01, 10.48, 9.58], [-9.62, 9.51, 10.47], [-11.22, 8.57, 11.38], [-9.61, 10.95, 11.93], [-11.22, 7.13, 12.84], [-12.82, 8.05, 13.76], [-8.01, 10.43, 14.29], [-9.61, 9.5, 15.22], [-11.22, 8.58, 16.14], [-9.61, 10.96, 16.67], [-11.22, 7.13, 17.59], [-12.82, 8.05, 18.52], [-8.01, 10.43, 19.05], [-9.61, 9.5, 19.97], [-11.21, 8.58, 20.9], [-9.65, 10.96, 21.4], [-11.25, 7.1, 22.34], [-12.86, 8.09, 23.18], [-8.08, 10.3, 23.68], [-9.77, 9.43, 24.78], [-11.55, 8.09, 25.56], [-6.41, 6.48, 7.03], [-4.81, 7.07, 8.07], [-6.41, 8.18, 8.93], [-4.81, 5.72, 9.58], [-6.41, 4.76, 10.47], [-4.81, 8.57, 11.38], [-6.41, 6.2, 11.93], [-4.81, 7.13, 12.84], [-6.41, 8.05, 13.76], [-4.81, 5.68, 14.29], [-6.41, 4.75, 15.22], [-4.81, 8.58, 16.14], [-6.41, 6.2, 16.67], [-4.81, 7.13, 17.59], [-6.41, 8.05, 18.52], [-4.81, 5.68, 19.05], [-6.41, 4.75, 19.97], [-4.8, 8.59, 20.91], [-6.39, 6.2, 21.45], [-4.8, 7.14, 22.35], [-6.4, 7.99, 23.37], [-4.72, 5.65, 23.84], [-6.4, 4.8, 24.73], [-5.08, 7.15, 26.36], [-9.62, 6.48, 7.03], [-8.01, 7.07, 8.07], [-9.61, 8.18, 8.93], [-8.01, 5.72, 9.58], [-6.41, 9.51, 10.47], [-8.01, 8.57, 11.38], [-9.61, 6.2, 11.93], [-8.01, 7.13, 12.84], [-9.61, 8.05, 13.76], [-8.01, 5.68, 14.29], [-6.41, 9.5, 15.22], [-8.01, 8.58, 16.14], [-9.61, 6.2, 16.67], [-8.01, 7.13, 17.59], [-9.61, 8.05, 18.52], [-8.01, 5.68, 19.05], [-6.41, 9.5, 19.97], [-8.0, 8.59, 20.91], [-9.61, 6.21, 21.41], [-8.02, 7.15, 22.34], [-9.64, 7.96, 23.34], [-8.0, 5.66, 23.77], [-6.47, 9.6, 24.7], [-8.62, 7.9, 26.41], [-3.21, 6.48, 7.03], [-1.6, 7.07, 8.07], [-3.2, 8.18, 8.93], [-1.6, 5.72, 9.58], [-3.21, 4.76, 10.47], [-4.81, 3.82, 11.38], [-3.2, 6.2, 11.93], [-1.6, 7.13, 12.84], [-3.2, 8.05, 13.76], [-1.6, 5.68, 14.29], [-3.2, 4.75, 15.22], [-4.81, 3.83, 16.14], [-3.2, 6.2, 16.67], [-1.6, 7.13, 17.59], [-3.2, 8.05, 18.52], [-1.6, 5.68, 19.05], [-3.2, 4.75, 19.97], [-4.8, 3.85, 20.91], [-3.2, 6.2, 21.45], [-1.6, 7.15, 22.32], [-3.19, 8.04, 23.31], [-1.52, 5.77, 23.83], [-3.08, 4.77, 24.66], [-3.86, 4.28, 26.68], [-0.0, 1.73, 7.03], [-14.42, 11.83, 8.07], [0.0, 3.43, 8.93], [-14.42, 10.48, 9.58], [-0.0, 0.01, 10.47], [1.6, 3.82, 11.38], [0.0, 1.45, 11.93], [1.6, 2.38, 12.84], [0.0, 3.3, 13.76], [-14.42, 10.43, 14.29], [0.0, 0.0, 15.22], [1.6, 3.83, 16.14], [0.0, 1.45, 16.67], [1.6, 2.38, 17.59], [0.0, 3.3, 18.52], [-14.42, 10.43, 19.05], [0.0, 0.0, 19.97], [1.59, 3.85, 20.91], [0.01, 1.45, 21.44], [-14.4, 11.89, 22.36], [-0.0, 3.31, 23.24], [-14.44, 10.51, 23.89], [0.04, 0.02, 24.86], [1.57, 3.85, 25.74], [-0.0, 6.48, 7.03], [-1.6, 2.32, 8.07], [-3.2, 3.43, 8.93], [-1.6, 0.97, 9.58], [-0.0, 4.76, 10.47], [-1.6, 3.82, 11.38], [0.0, 6.2, 11.93], [-1.6, 2.38, 12.84], [-3.2, 3.3, 13.76], [1.6, 5.68, 14.29], [0.0, 4.75, 15.22], [-1.6, 3.83, 16.14], [0.0, 6.2, 16.67], [-1.6, 2.38, 17.59], [-3.2, 3.3, 18.52], [1.6, 5.68, 19.05], [0.0, 4.75, 19.97], [-1.61, 3.84, 20.91], [-0.0, 6.21, 21.44], [-1.59, 2.35, 22.31], [-3.18, 3.29, 23.32], [-1.58, 1.03, 23.9], [0.09, 4.72, 24.64], [-1.45, 4.11, 25.77], [-2.08, 2.81, 39.13], [-1.3, 5.99, 38.39], [-3.76, 4.27, 38.35], [0.39, 4.57, 36.34], [-2.06, 2.9, 35.94], [-1.32, 5.91, 35.47], [-4.14, 2.73, 33.74], [0.44, 4.79, 33.28], [-2.02, 3.04, 32.83], [-1.59, 4.6, 31.08], [-4.08, 2.78, 30.64], [0.5, 4.81, 30.02], [-2.33, 1.66, 28.32], [2.1, 3.58, 27.89], [-4.18, 2.62, 27.09], [-5.92, 3.76, 39.13], [-5.15, 6.94, 38.39], [-7.6, 5.22, 38.35], [-3.45, 5.53, 36.34], [-5.9, 3.85, 35.94], [-5.16, 6.86, 35.47], [-4.78, 8.44, 33.74], [-3.4, 5.74, 33.28], [-5.87, 3.99, 32.83], [-5.47, 5.53, 31.08], [-4.77, 8.47, 30.76], [-3.37, 5.74, 30.07], [-2.9, 7.45, 28.52], [-1.71, 4.51, 27.94], [-4.79, 8.44, 27.35], [-6.57, 9.47, 39.13], [-8.99, 7.89, 38.39], [-8.25, 10.92, 38.35], [-7.3, 6.48, 36.34], [-6.54, 9.55, 35.94], [-9.01, 7.82, 35.47], [-8.63, 9.39, 33.74], [-7.25, 6.69, 33.28], [-6.51, 9.7, 32.83], [-9.45, 6.53, 31.05], [-8.66, 9.4, 30.72], [-7.32, 6.57, 30.08], [-6.81, 8.36, 28.71], [-5.45, 5.59, 27.85], [-8.55, 9.33, 27.29], [-10.41, 10.42, 39.13], [-12.84, 8.84, 38.39], [-12.09, 11.87, 38.35], [-11.14, 7.43, 36.34], [-10.39, 10.5, 35.94], [-12.85, 8.77, 35.47], [-12.47, 10.34, 33.74], [-11.09, 7.64, 33.28], [-10.35, 10.65, 32.83], [-9.95, 12.18, 31.05], [-12.47, 10.38, 30.71], [-11.18, 7.59, 29.78], [-10.69, 9.47, 28.46], [-9.32, 6.38, 27.8], [-12.47, 10.54, 27.29], [-14.26, 11.37, 39.13], [-0.66, 0.29, 38.39], [0.09, 3.32, 38.35], [-11.79, 13.13, 36.34], [-14.24, 11.45, 35.94], [2.53, 4.96, 35.47], [-0.29, 1.78, 33.74], [-11.73, 13.34, 33.28], [-14.2, 11.6, 32.83], [2.25, 3.66, 31.07], [-0.25, 1.85, 30.69], [-11.71, 13.24, 29.96], [-14.51, 10.23, 28.46], [-12.97, 7.5, 27.04], [-0.19, 1.69, 27.17]], "largest_force_eV_per_A": 0.042}, "notes_on_the_results": {"warnings": ["The Fermi level has reached r²SCAN's own conduction band, whose carriers hold it back, so the barriers are less sure. The edges are read just behind the relaxed atoms.", "A negative barrier's size isn't reliable, since the edges were corrected after the charge had settled, and the k-mesh misses the band's extremum. It means that there is little or no barrier, and that the other is about the gap.", "The joined cell has rearranged, moving an atom of O in SnO₂ by 1.6 Å, and another search could end elsewhere.", "The crystals have begun to react or mix, and the values include that. These atoms have lost at least half of their shortest bonds to their own crystal, and are bonded to the other: 3 O of SnO₂ (from Sn to Si)."]}, "run_times": ["structure search with the learned potential PET-MAD and D3 (243 atoms): 700 s on 16 vCPUs (AMD EPYC).", "r²SCAN+rVV10 potentials and edges of a bulk crystal in our DFT code (6 atoms): 6 s on 16 vCPUs (Intel Xeon).", "HSE06 band edges of a bulk crystal in our DFT code (6 atoms): 5 s on 16 vCPUs (AMD EPYC).", "r²SCAN+rVV10 relaxation of a slab in our DFT code, 3 runs (75 to 243 atoms): 65 to 2,033 s each on 16 vCPUs (AMD EPYC).", "r²SCAN+rVV10 single point of a slab in our DFT code (243 atoms): 257 s on 60 vCPUs (Intel Xeon).", "r²SCAN+rVV10 single point of a slab in our DFT code, 2 runs (75 to 168 atoms): 58 to 301 s each on 16 vCPUs (AMD EPYC)."]}